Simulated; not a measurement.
{"reaction": "HfF4 + In(CH3)3 → Hf(CH3)F3 + In(CH3)2F", "what": "Exchange of ligands in the gas: F on Hf changes places with CH3 on the In of In(CH3)3.", "about": "One reaction of two uncharged molecules in the gas. The first is a precursor for atomic layer or chemical vapour deposition, a fragment of one or the product of its earlier exchanges, and the other a co-reactant, etchant, by-product or radical that it may meet. Such reactions run where doses overlap, and are only analogues of those on a surface. The reaction was listed by rule, so the same pair may react faster in another way, and its molecules may never have been made. Each is taken as a monomer, though some, such as BH3 and many of Al's, dimerise. Formulas show which atoms are joined, and no multiple bonds.", "method": {"program": "PySCF 2.15.1, in Gaussian basis sets with density fitting. Elements beyond Kr have scalar-relativistic core potentials, and lighter ones no relativity.", "search": "The learned potential OrbMol-v2 searched each molecule's shapes, conformers and spins. It sought the path from random guesses with the bonds half made, and by drawing the free molecules together, and followed each saddle down on both sides. Isomers of one complex are taken to interconvert freely.", "structures": "The lowest few forms of each molecule and the lowest path's saddles were relaxed in ωB97X-D3(BJ), in def2-TZVP with def2-SVP on C and H. So were that path's intermediates, and the reactants' complex and the deepest one where the potential binds them by over 34 kJ/mol, in one whole spin. That functional also gave the harmonic vibrations (by finite differences), the dipoles, the Mayer bond orders and the Hirshfeld charges, whose free atoms are spherical, spin-restricted Hartree–Fock ones.", "energies": "Single points on those structures in def2-TZVPD, with no counterpoise correction. ωB97M-V is the main method, and each molecule has the spin that is lowest in it. Open shells are unrestricted, and so is a singlet saddle, pair's complex or molecule with a partly filled d shell, where ωB97X-D3(BJ) finds that lower. Those states were tested for stability only in that functional, from which the others start. The d⁰ molecules of Cr, Ru and Os were tested too, unless a doubt says otherwise, but are taken as open shells only where all four functionals prefer that by 8 kJ/mol or more, since exact exchange favours it. Other singlet molecules are restricted and untested. r²SCAN has no exact exchange, and usually puts barriers too low. Spin–orbit coupling is left out, but for the levels of free O, OH and halogen atoms, which are from separate first-order PBE0 runs in our DFT code.", "CCSD(T)": "On restricted Hartree–Fock orbitals with a frozen core, in def2-TZVPP, plus MP2's change on going to def2-QZVPP. It isn't extrapolated to a complete basis. Transition metals' outer s and p shells, and the d shells of Ga to Br and In to I, are correlated in these valence bases with no counterpoise correction, which overbinds their saddles and complexes (by up to 26 kJ/mol, or 39%, in a few tests in MP2).", "thermal_terms": "Ideal gases at 1 bar, of rigid rotors with unscaled harmonic vibrations, each in one conformer. The entropy of modes under about 100 cm⁻¹ is damped by Grimme's formula. All the methods share these terms.", "rates": "Transition-state theory from the free reactants over each saddle, with Eckart's tunnelling. That is in series with their meeting, as hard spheres 5 Å across, and with the products' parting, by detailed balance with such a meeting (or for a single product, with its falling apart at kT/h). They're forward rates, in the limit of high pressure, with any complex in a steady state. An error of 10 kJ/mol changes one eightfold at 300 °C. The shared entropies' error can be tenfold too, and isn't in the spread."}, "known_errors": ["Against measurements on small molecules, ωB97M-V missed three of our five marks. Its reaction enthalpies are off by 7 kJ/mol on average (8%) in 27 cases with no transition metal, which passed, and by 20 (24%) in 14 with one, which missed. Its 16 rates of abstraction are off threefold on average, which passed. Its 12 other rates are off twentyfold, and their changes between like cases by 106%, which missed. The worst are its only two of transition metals: Ti(NMe2)4 with NH3 is ten million times too slow, for no known reason, and Fe(CO)4 with H2, which changes spin, 20,000 times too fast. Its 20 activation energies are off by 7 kJ/mol (42%), which missed. In that order CCSD(T), which lacks that Ti case, is off by 6%, 16%, elevenfold, eightfold and 21%. Four more cases have no calculated rate. Nearly all the rates are of silanes and germanes, and none is of Mo, W, Ru, Rh or Ir, nor of an exchange between centres, a silylation, an addition to an oxo or a transfer of O.", "In 47 random cases with a rate, most of them small, a separate search from other random starts gave one over ten times higher in 1 (2%), by 300,000 times, and over ten times lower in 2.", "DFT refines only the potential's lowest saddle for a stage, unless that fails. "], "molecules": {"HfF4": {"spin": "singlet", "reacting_bonds": ["Hf–F 1.90 Å, order 0.98"], "charges_e": ["Hf +1.07"], "dipole_D": 0.01, "symmetry_number": 12}, "In(CH3)3": {"spin": "singlet", "reacting_bonds": ["In–C 2.15 Å, order 1.03"], "charges_e": ["In +0.60"], "dipole_D": 0.01, "symmetry_number": 6}, "Hf(CH3)F3": {"spin": "singlet", "reacting_bonds": ["Hf–C 2.20 Å, order 1.03"], "charges_e": ["Hf +0.97"], "dipole_D": 1.08, "symmetry_number": 3}, "In(CH3)2F": {"spin": "singlet", "reacting_bonds": ["In–F 1.98 Å, order 0.78"], "charges_e": ["In +0.68"], "dipole_D": 3.74, "symmetry_number": 2}}, "reaction_enthalpy_at_298_K_kJ_mol": {"ωB97M-V": 93.1, "PW6B95-D3(BJ)": 89.5, "PBE0-D3(BJ)": 91.0, "r²SCAN-D4": 89.5, "CCSD(T)": 97.7, "range": "8.2 kJ/mol, 9% of their mean size", "signs": "agree"}, "of_which_zero_point_kJ_mol": -0.6, "reaction_entropy_at_298_K_J_mol_K": 9.5, "ωB97M-V_reaction_free_energy_at_1_bar_kJ_mol": {"100 °C": 89.4, "200 °C": 88.2, "300 °C": 86.9, "400 °C": 85.6}, "paths": [{"whole_spin": "singlet", "tries": 64, "path": "The lowest found. A lower one may exist.", "stages": [{"no_barrier": "On the potential the free reactants can fall together into an intermediate with both the old and the new bonds with no barrier. ωB97X-D3(BJ) single points at 16 places on that approach, from +2 to -82 kJ/mol over those molecules in their lowest spins, show none over 4 kJ/mol, though one between two of them wouldn't show, and that functional and basis tend to bind more than ωB97M-V does."}, {"no_barrier": "On the potential the free products can fall together into an intermediate with both the old and the new bonds with no barrier. ωB97X-D3(BJ) single points at 26 places on that approach, from +2 to -167 kJ/mol over those molecules in their lowest spins, show none over 4 kJ/mol, though one between two of them wouldn't show, and that functional and basis tend to bind more than ωB97M-V does."}], "lowest_complexes_found": [{"what": "the products' complex", "enthalpy_over_the_free_reactants_at_298_K_kJ_mol": {"ωB97M-V": -76.0, "PW6B95-D3(BJ)": -73.3, "PBE0-D3(BJ)": -65.7, "r²SCAN-D4": -79.6, "range": "13.9 kJ/mol, 19% of their mean size", "signs": "agree"}, "entropy_at_298_K_J_mol_K": -150.2, "parting": ["Hf–F 2.09 Å, order 0.52", "In–C 4.38 Å, order 0.00"], "forming": ["Hf–C 2.20 Å, order 1.05", "In–F 2.19 Å, order 0.29"], "other_bonds_between_the_two": ["F–In 2.20 Å, order 0.27"], "charge_on_the_first_reactants_atoms_e": -0.27}, {"what": "the reactants' complex", "enthalpy_over_the_free_reactants_at_298_K_kJ_mol": {"ωB97M-V": -41.5, "PW6B95-D3(BJ)": -41.1, "PBE0-D3(BJ)": -30.8, "r²SCAN-D4": -42.6, "range": "11.8 kJ/mol, 30% of their mean size", "signs": "agree"}, "entropy_at_298_K_J_mol_K": -177.6, "parting": ["Hf–F 2.04 Å, order 0.67", "In–C 2.21 Å, order 0.82"], "forming": ["Hf–C 2.73 Å, order 0.26", "In–F 2.29 Å, order 0.20"], "other_bonds_between_the_two": ["Hf–C 2.76 Å, order 0.24"], "charge_on_the_first_reactants_atoms_e": -0.28}, {"what": "an intermediate with both the old and the new bonds", "enthalpy_over_the_free_reactants_at_298_K_kJ_mol": {"ωB97M-V": -48.0, "PW6B95-D3(BJ)": -45.1, "PBE0-D3(BJ)": -40.4, "r²SCAN-D4": -51.0, "range": "10.6 kJ/mol, 23% of their mean size", "signs": "agree"}, "entropy_at_298_K_J_mol_K": -162.9, "parting": ["Hf–F 2.01 Å, order 0.70", "In–C 2.28 Å, order 0.65"], "forming": ["Hf–C 2.52 Å, order 0.43", "In–F 2.29 Å, order 0.17"], "charge_on_the_first_reactants_atoms_e": -0.18}]}], "rates": {"no_saddle": "The methods enter only by the reaction's free energy, so their agreement says nothing of the rate's error.", "°C": [100, 200, 300, 400], "log10_rate_constant_cm3_per_molecule_and_s": {"ωB97M-V": [-22.2, -19.3, -17.5, -16.2], "PW6B95-D3(BJ)": [-21.7, -18.9, -17.2, -15.9], "PBE0-D3(BJ)": [-21.9, -19.1, -17.3, -16.0], "r²SCAN-D4": [-21.7, -18.9, -17.2, -15.9], "CCSD(T)": [-22.8, -19.8, -17.9, -16.5], "range": [1.1, 0.9, 0.7, 0.6]}, "ωB97M-V_log10_chance_per_collision": [-12.5, -9.7, -7.9, -6.6], "ωB97M-V_limited_at_300_°C_by": "the products' parting, so this is only a ceiling, and the need to line up can make the real rate far lower"}, "run_times": ["search over shapes, conformers and spins, with the learned potential OrbMol-v2, 4 runs (5 to 13 atoms): 15 to 17 s each on 4 vCPUs (AMD EPYC, Intel Xeon).", "ωB97X-D3(BJ) relaxations and vibrations, and single points in four functionals, in PySCF, 2 runs (5 to 8 atoms): 80 to 135 s each on 8 vCPUs (AMD EPYC).", "ωB97X-D3(BJ) relaxations and vibrations, and single points in four functionals, in PySCF, 2 runs (10 to 13 atoms): 242 to 356 s each on 4 vCPUs (AMD EPYC, Intel Xeon).", "search for a reaction's path, with the learned potential OrbMol-v2 (18 atoms): 384 s on 16 vCPUs (AMD EPYC).", "ωB97X-D3(BJ) single points along a path, in PySCF, 2 runs (18 atoms): 221 to 946 s each on 16 vCPUs (AMD EPYC, Intel Xeon).", "ωB97X-D3(BJ) relaxation of a complex, its vibrations, and single points in four functionals, in PySCF, 3 runs (18 atoms): 1,163 to 2,749 s each on 16 vCPUs (AMD EPYC).", "CCSD(T) in a triple-zeta basis, and MP2 in that and a quadruple-zeta one, in PySCF, 4 runs (5 to 13 atoms): 203 to 517 s each on 8 vCPUs (AMD EPYC, Intel Xeon)."]}